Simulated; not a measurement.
{"material": "I4/mmm Sr₃Ti₂O₇(001) on Fm-3m BaTe(100)", "family": "junctions of semiconductors and insulators", "design": {"substrate": "BaTe", "film": "Sr3Ti2O7", "fit": 1}, "method": "One abrupt interface between two stoichiometric slabs in vacuum, at 0 K, with the film strained to the substrate. Indices are on the axes of each space group's standard setting. Each crystal was relaxed beforehand in r²SCAN+rVV10 in VASP. The learned potential PET-MAD ranked its faces and endings, and with D3 chose the arrangement, and but for magnetic metals and some other magnets set the film's thinning and inner displacements and each slab's far face, which DFT holds as they are. r²SCAN+rVV10 in our DFT code (PAW, 480 eV, dipole correction) relaxed up to 6 Å on each side of the interface, and the same atoms of each slab alone, for up to three pairs of endings. The values are those of the pair with the highest work of separation less the cost of its two cuts, which is the potential's less what the bare slabs gain in DFT. Band edges are those of the unstrained bulk crystals in HSE06, plus any spin–orbit shift from r²SCAN in VASP, lined up by the atoms' potentials in each slab's middle, and followed to the interface along any field there.", "check_against_measurements": {"summary": "The valence offsets were compared with published measurements on 103 pairs, whatever face was measured, and the conduction offsets on 40, many of them derived from measured gaps. They were 0.91 and 0.93 eV off (root mean square). Half of the valence offsets were within 0.38 eV, but 19 missed by over 1 eV, and the worst by 3.9 eV. Sorted afterwards, those with a face that is said to be made neutral by a partly filled plane, or with a warning of a field, did no better than predicting no change, and those with a gap of over 6 eV were about 1.2 eV off. The work and the dipole are unchecked. About a fifth of the library was added after this comparison: most of its magnets, ordered alloys and semimetals, every crystal of over 24 atoms, and those with Pr, Nd or a noble gas.", "properties": {"valence offset": {"bar": "missed, with a mean error in a change of 0.92 eV, against a bar of 0.35 and 1.76 for predicting no change", "least_change_taken_as_resolved": "0.95 eV"}, "conduction offset": {"bar": "missed, with a mean error in a change of 0.70 eV, against a bar of 0.35 and 1.42 for predicting no change", "least_change_taken_as_resolved": "0.95 eV"}}}, "known_limit": "Our DFT code often warns that a k-mesh, which is shifted off Γ, lacks the crystal's symmetry. For 107 bulk crystals with that warning, the HSE06 gaps were within 0.1 eV of VASP's. Its effect on the slabs is untested.", "warnings": ["Nothing tests how far the two crystals would react in time, or whether this interface could be grown. Other faces, endings or oxygen contents can give very different values."], "substrate": {"formula": "BaTe", "space_group": "Fm-3m", "lattice_lengths_A": [7.02, 7.02, 7.02], "face": "(100)", "cells_in_the_ending": 1, "outer_planes_before_relaxing": "BaTe, BaTe at 3.5 Å", "on_the_relaxed_bare_face": "each element's outermost atom lies at a depth of 0.0 Å for Te and 0.1 Å for Ba", "hse06_gap_eV": 2.04, "r2scan_rvv10_gap_without_spin_orbit_coupling_eV": 1.92, "spin_orbit_coupling_included": true, "bare_ionisation_energy_eV": 4.57, "bare_electron_affinity_eV": 2.53}, "film": {"formula": "Sr3Ti2O7", "space_group": "I4/mmm", "lattice_lengths_A": [3.896, 3.896, 20.329], "face": "(001)", "cells_in_the_ending": 1, "outer_planes_before_relaxing": "SrO, TiO₂ at 2.0 Å", "on_the_relaxed_bare_face": "each element's outermost atom lies at a depth of 0.0 Å for O, 0.2 Å for Sr and 1.9 Å for Ti", "note": "The lattice lengths are the unstrained crystal's, and the bare levels the strained film's.", "hse06_gap_eV": 3.45, "r2scan_rvv10_gap_without_spin_orbit_coupling_eV": 2.35, "spin_orbit_coupling_included": true, "bare_ionisation_energy_eV": 4.81, "bare_electron_affinity_eV": 1.36}, "fit": "8 cells of Sr₃Ti₂O₇(001) on 5 of BaTe(100), with [110] along [01-3], in 123.2 Å² and 252 atoms; the film is strained by +0.7% and +0.7% in the plane and −0.3% along its normal", "values": {"valence_offset_eV": -1.19, "conduction_offset_eV": 0.21, "work_of_separation_J_per_m2": 0.45, "shortest_distance_across_A": 2.68, "interface_dipole_eV": -0.95, "alignment": "straddling (type I), with the lower conduction edge in BaTe and the higher valence edge in BaTe"}, "standard_errors": {}, "definitions": {"valence_offset_eV": "The film's valence edge less the substrate's.", "conduction_offset_eV": "The film's conduction edge less the substrate's.", "work_of_separation_J_per_m2": "The energy to part the interface into two relaxed slabs, with the film still strained.", "shortest_distance_across_A": "The shortest distance between an atom of the substrate and one of the film.", "interface_dipole_eV": "How far joining raises the film's levels against the substrate's, from where a common vacuum level puts them."}, "search": ["the learned potential PET-MAD, with D3's dispersion, relaxed 32 placings, and has a work of separation of 0.48 J/m² for this one", "BaTe ends, before relaxing and in one cell of its face, in BaTe, BaTe at 3.5 Å", "Sr₃Ti₂O₇ ends, before relaxing and in one cell of its face, in SrO, TiO₂ at 2.0 Å"], "other_endings": [], "bonding": "shortest distance across 2.68 Å (O–Ba, the film's atom first); contacts within 1.17 times their covalent radii and 0.7 Å of both atoms' shortest: O–Ba 1.6 per nm² at 2.68 Å, Sr–Te 4.9 per nm² at 3.37–3.74 Å, Sr–Ba 3.2 per nm² at 3.69–3.91 Å", "structure": {"cell_A": [[4.964, 9.928, 0.0], [-9.928, 4.964, 0.0], [0.0, 0.0, 51.84]], "symbols": "Ba Te Ba Te Ba Te Ba Te Ba Te Ba Te Ba Te Ba Te Ba Te Ba Te Ba Te Ba Te Ba Te Ba Te Ba Te Ba Te Ba Te Ba Te Ba Te Ba Te Ba Te Ba Te Ba Te Ba Te Ba Te Ba Te Ba Te Ba Te Ba Te Ba Te O Sr Ti O O Sr O O O Ti Sr O O Sr Ti O O Sr O O O Ti Sr O O Sr Ti O O Sr O O O Ti Sr O O Sr Ti O O Sr O O O Ti Sr O O Sr Ti O O Sr O O O Ti Sr O O Sr Ti O O Sr O O O Ti Sr O O Sr Ti O O Sr O O O Ti Sr O O Sr Ti O O Sr O O O Ti Sr O O Sr Ti O O Sr O O O Ti Sr O O Sr Ti O O Sr O O O Ti Sr O O Sr Ti O O Sr O O O Ti Sr O O Sr Ti O O Sr O O O Ti Sr O O Sr Ti O O Sr O O O Ti Sr O O Sr Ti O O Sr O O O Ti Sr O O Sr Ti O O Sr O O O Ti Sr O O Sr Ti O O Sr O O O Ti Sr O", "substrate_atoms": 60, "positions_from_the_learned_potential_A": [[-2.48, 7.45, 6.76], [-4.96, 4.97, 6.68], [-4.96, 4.97, 10.16], [-2.48, 7.45, 10.18], [-2.48, 7.45, 13.68], [-4.96, 4.96, 13.68], [-4.96, 4.96, 17.19], [-2.48, 7.45, 17.19], [-2.45, 7.43, 20.66], [-4.97, 4.95, 20.66], [-4.9, 4.86, 24.01], [-2.53, 7.37, 24.11], [-2.48, 12.41, 6.76], [-4.96, 9.93, 6.68], [-4.96, 9.93, 10.16], [-2.48, 12.42, 10.18], [-2.48, 12.41, 13.68], [-4.96, 9.93, 13.68], [-4.96, 9.93, 17.19], [-2.48, 12.41, 17.19], [-2.49, 12.38, 20.7], [-4.97, 9.93, 20.67], [-4.97, 9.91, 24.06], [-2.59, 12.41, 24.25], [-7.44, 7.45, 6.76], [-9.92, 4.97, 6.68], [-9.92, 4.97, 10.16], [-7.44, 7.45, 10.18], [-7.45, 7.45, 13.68], [-0.0, 0.0, 13.68], [0.0, 0.0, 17.19], [-7.45, 7.45, 17.19], [-7.44, 7.47, 20.7], [-0.0, 0.01, 20.65], [-0.08, 0.09, 23.98], [-7.35, 7.44, 24.26], [2.49, 7.45, 6.76], [0.0, 4.97, 6.68], [0.01, 4.97, 10.16], [2.49, 7.45, 10.18], [2.48, 7.45, 13.68], [0.0, 4.96, 13.68], [-0.0, 4.96, 17.19], [2.48, 7.45, 17.19], [2.44, 7.45, 20.66], [0.01, 4.95, 20.75], [0.14, 5.09, 24.4], [2.51, 7.53, 24.13], [-2.48, 2.49, 6.76], [0.0, 9.93, 6.68], [0.01, 9.93, 10.16], [-2.48, 2.49, 10.18], [-2.48, 2.48, 13.68], [0.0, 9.93, 13.68], [-0.0, 9.93, 17.19], [-2.48, 2.48, 17.19], [-2.49, 2.48, 20.71], [-0.02, 9.94, 20.75], [-0.17, 9.81, 24.39], [-2.49, 2.48, 24.3], [-1.91, 6.86, 45.16], [-4.37, 8.11, 44.95], [-6.86, 9.35, 43.27], [-3.77, 6.24, 43.22], [-2.53, 8.72, 43.23], [-4.38, 8.1, 41.25], [-6.87, 9.34, 41.26], [-5.01, 9.96, 39.33], [-6.25, 7.48, 39.33], [-6.87, 9.34, 39.3], [-4.39, 8.1, 37.55], [-6.87, 9.34, 37.35], [-4.39, 8.1, 35.07], [-6.87, 9.34, 34.88], [-4.39, 8.1, 33.12], [-2.53, 8.72, 33.09], [-3.77, 6.24, 33.09], [-6.86, 9.34, 31.17], [-4.35, 8.12, 31.16], [-6.27, 7.5, 29.23], [-5.0, 9.96, 29.3], [-4.39, 8.14, 29.15], [-6.92, 9.26, 27.45], [-4.5, 8.22, 27.28], [0.57, 11.82, 45.16], [-1.89, 13.07, 44.95], [-4.37, 14.31, 43.27], [-1.29, 11.2, 43.22], [-5.01, 3.76, 43.23], [-1.9, 13.07, 41.25], [-4.39, 14.3, 41.26], [-7.49, 5.0, 39.33], [-3.77, 12.44, 39.33], [-4.39, 14.31, 39.3], [-1.9, 13.06, 37.55], [-4.39, 14.3, 37.35], [-1.91, 13.07, 35.07], [-4.39, 14.31, 34.88], [-1.9, 13.07, 33.12], [-5.01, 3.76, 33.09], [-1.29, 11.2, 33.09], [-4.4, 14.28, 31.2], [-1.91, 13.01, 31.21], [-3.74, 12.43, 29.24], [-7.49, 5.0, 29.37], [-1.87, 13.07, 29.25], [-4.29, 14.25, 27.56], [-1.79, 13.22, 27.39], [-0.67, 3.13, 45.16], [-3.13, 4.38, 44.95], [-5.61, 5.62, 43.27], [-2.53, 2.51, 43.22], [-1.28, 5.0, 43.23], [-3.14, 4.38, 41.25], [-5.63, 5.62, 41.26], [-3.77, 6.24, 39.33], [-5.01, 3.76, 39.33], [-5.63, 5.62, 39.3], [-3.15, 4.38, 37.55], [-5.63, 5.62, 37.35], [-3.15, 4.38, 35.07], [-5.63, 5.62, 34.88], [-3.15, 4.38, 33.12], [-1.28, 5.0, 33.09], [-2.53, 2.52, 33.09], [-5.61, 5.64, 31.2], [-3.08, 4.39, 31.15], [-4.99, 3.76, 29.37], [-3.78, 6.29, 29.23], [-3.17, 4.41, 29.14], [-5.73, 5.67, 27.55], [-3.42, 4.5, 27.28], [-6.88, 9.34, 45.16], [0.59, 5.62, 44.95], [-1.89, 6.87, 43.27], [1.2, 3.76, 43.22], [2.44, 6.24, 43.23], [0.59, 5.62, 41.25], [-1.91, 6.86, 41.26], [-0.04, 7.48, 39.33], [-1.29, 5.0, 39.33], [-1.9, 6.86, 39.3], [0.58, 5.62, 37.55], [-1.91, 6.86, 37.35], [0.58, 5.62, 35.07], [-1.9, 6.86, 34.88], [0.58, 5.62, 33.12], [2.44, 6.24, 33.09], [1.2, 3.76, 33.09], [-1.92, 6.86, 31.14], [0.54, 5.67, 31.07], [-1.32, 5.02, 29.11], [-0.04, 7.48, 28.95], [0.54, 5.6, 29.1], [-2.02, 6.85, 27.38], [0.5, 5.39, 27.06], [1.81, 8.1, 45.16], [-0.65, 9.35, 44.95], [-3.13, 10.59, 43.27], [-0.04, 7.48, 43.22], [1.2, 9.96, 43.23], [-0.65, 9.34, 41.25], [-3.15, 10.58, 41.26], [-1.28, 11.2, 39.33], [-2.53, 8.72, 39.33], [-3.15, 10.58, 39.3], [-0.66, 9.34, 37.55], [-3.15, 10.58, 37.35], [-0.66, 9.34, 35.07], [-3.15, 10.58, 34.88], [-0.66, 9.34, 33.12], [1.2, 9.96, 33.09], [-0.05, 7.48, 33.09], [-3.14, 10.57, 31.17], [-0.63, 9.29, 31.07], [-2.49, 8.75, 29.08], [-1.25, 11.2, 29.19], [-0.63, 9.35, 29.09], [-3.1, 10.67, 27.45], [-0.57, 9.56, 27.06], [-4.39, 14.3, 45.16], [3.07, 10.59, 44.95], [0.59, 11.83, 43.27], [3.68, 8.72, 43.22], [-0.04, 1.27, 43.23], [3.07, 10.58, 41.25], [0.57, 11.82, 41.26], [-2.53, 2.51, 39.33], [1.19, 9.96, 39.33], [0.58, 11.82, 39.3], [3.06, 10.58, 37.55], [0.58, 11.82, 37.35], [3.06, 10.58, 35.07], [0.58, 11.82, 34.88], [3.06, 10.58, 33.12], [-0.04, 1.27, 33.09], [3.68, 8.72, 33.09], [0.6, 11.82, 31.17], [2.99, 10.58, 31.16], [1.23, 9.95, 29.12], [-2.52, 2.52, 29.09], [3.08, 10.55, 29.15], [0.56, 11.96, 27.45], [3.32, 10.44, 27.29], [-5.63, 5.62, 45.16], [-8.1, 6.86, 44.95], [-0.65, 3.14, 43.27], [-7.49, 5.0, 43.22], [-6.25, 7.48, 43.23], [-8.1, 6.86, 41.25], [-0.67, 3.13, 41.26], [1.2, 3.76, 39.33], [-0.05, 1.27, 39.33], [-0.66, 3.14, 39.3], [-8.11, 6.86, 37.55], [-0.66, 3.14, 37.35], [-8.11, 6.86, 35.07], [-0.66, 3.14, 34.88], [-8.11, 6.86, 33.12], [-6.25, 7.48, 33.09], [-7.49, 5.0, 33.09], [-0.69, 3.14, 31.17], [-8.11, 6.91, 31.21], [-0.06, 1.26, 29.37], [1.16, 3.75, 29.2], [-8.14, 6.85, 29.25], [-0.64, 2.99, 27.45], [-8.23, 6.71, 27.39], [-3.15, 10.58, 45.16], [-5.61, 11.83, 44.95], [1.83, 8.11, 43.27], [-5.01, 9.96, 43.22], [-3.77, 12.44, 43.23], [-5.62, 11.82, 41.25], [1.81, 8.1, 41.26], [3.68, 8.72, 39.33], [2.44, 6.24, 39.33], [1.82, 8.1, 39.3], [-5.63, 11.82, 37.55], [1.82, 8.1, 37.35], [-5.63, 11.82, 35.07], [1.82, 8.1, 34.88], [-5.63, 11.82, 33.12], [-3.77, 12.44, 33.09], [-5.01, 9.96, 33.09], [1.83, 8.1, 31.15], [-5.67, 11.8, 31.17], [2.41, 6.21, 29.08], [3.69, 8.67, 29.25], [-5.62, 11.79, 29.16], [1.95, 8.1, 27.39], [-5.51, 11.73, 27.29]], "relaxed_positions_A": [[-2.48, 7.45, 6.76], [-4.96, 4.97, 6.68], [-4.96, 4.97, 10.16], [-2.48, 7.45, 10.18], [-2.48, 7.45, 13.68], [-4.96, 4.96, 13.68], [-4.96, 4.96, 17.19], [-2.48, 7.45, 17.19], [-2.45, 7.44, 20.67], [-4.97, 4.95, 20.68], [-4.88, 4.86, 24.06], [-2.52, 7.37, 24.1], [-2.48, 12.41, 6.76], [-4.96, 9.93, 6.68], [-4.96, 9.93, 10.16], [-2.48, 12.42, 10.18], [-2.48, 12.41, 13.68], [-4.96, 9.93, 13.68], [-4.96, 9.93, 17.19], [-2.48, 12.41, 17.19], [-2.48, 12.38, 20.7], [-4.97, 9.93, 20.69], [-4.97, 9.91, 24.12], [-2.58, 12.4, 24.22], [-7.44, 7.45, 6.76], [-9.92, 4.97, 6.68], [-9.92, 4.97, 10.16], [-7.44, 7.45, 10.18], [-7.45, 7.45, 13.68], [0.0, 0.0, 13.68], [0.0, 0.0, 17.19], [-7.45, 7.45, 17.19], [-7.45, 7.47, 20.7], [0.0, 0.01, 20.67], [-0.08, 0.1, 24.04], [-7.35, 7.45, 24.23], [2.49, 7.45, 6.76], [0.0, 4.97, 6.68], [0.01, 4.97, 10.16], [2.49, 7.45, 10.18], [2.48, 7.45, 13.68], [0.0, 4.96, 13.68], [0.0, 4.96, 17.19], [2.48, 7.45, 17.19], [2.44, 7.45, 20.67], [0.01, 4.95, 20.73], [0.15, 5.09, 24.42], [2.51, 7.53, 24.11], [-2.48, 2.49, 6.76], [0.0, 9.93, 6.68], [0.01, 9.93, 10.16], [-2.48, 2.49, 10.18], [-2.48, 2.48, 13.68], [0.0, 9.93, 13.68], [0.0, 9.93, 17.19], [-2.48, 2.48, 17.19], [-2.49, 2.48, 20.72], [-0.01, 9.94, 20.73], [-0.16, 9.82, 24.42], [-2.48, 2.48, 24.27], [-1.91, 6.86, 45.17], [-4.37, 8.11, 44.96], [-6.85, 9.35, 43.27], [-3.77, 6.24, 43.23], [-2.52, 8.72, 43.23], [-4.38, 8.1, 41.26], [-6.87, 9.34, 41.27], [-5.01, 9.96, 39.34], [-6.25, 7.48, 39.34], [-6.87, 9.34, 39.31], [-4.39, 8.1, 37.55], [-6.87, 9.34, 37.36], [-4.39, 8.1, 35.08], [-6.87, 9.34, 34.88], [-4.39, 8.1, 33.13], [-2.52, 8.72, 33.1], [-3.77, 6.24, 33.1], [-6.86, 9.34, 31.17], [-4.34, 8.11, 31.17], [-6.27, 7.5, 29.24], [-5.01, 9.96, 29.32], [-4.4, 8.14, 29.16], [-6.92, 9.27, 27.45], [-4.5, 8.23, 27.28], [0.57, 11.82, 45.17], [-1.89, 13.07, 44.96], [-4.37, 14.31, 43.27], [-1.29, 11.2, 43.23], [-5.01, 3.76, 43.23], [-1.9, 13.06, 41.26], [-4.39, 14.3, 41.27], [-7.49, 5.0, 39.34], [-3.77, 12.44, 39.34], [-4.39, 14.31, 39.31], [-1.9, 13.06, 37.55], [-4.39, 14.3, 37.36], [-1.9, 13.06, 35.08], [-4.39, 14.31, 34.88], [-1.9, 13.06, 33.13], [-5.01, 3.76, 33.1], [-1.29, 11.2, 33.1], [-4.4, 14.29, 31.2], [-1.9, 13.01, 31.21], [-3.74, 12.42, 29.25], [-7.49, 5.0, 29.38], [-1.87, 13.08, 29.25], [-4.29, 14.25, 27.58], [-1.8, 13.22, 27.39], [-0.67, 3.13, 45.17], [-3.13, 4.38, 44.96], [-5.61, 5.62, 43.27], [-2.53, 2.51, 43.23], [-1.28, 5.0, 43.23], [-3.14, 4.38, 41.26], [-5.63, 5.62, 41.27], [-3.77, 6.24, 39.34], [-5.01, 3.75, 39.34], [-5.63, 5.62, 39.31], [-3.14, 4.38, 37.55], [-5.63, 5.62, 37.36], [-3.15, 4.38, 35.08], [-5.63, 5.62, 34.88], [-3.14, 4.38, 33.13], [-1.28, 5.0, 33.1], [-2.53, 2.51, 33.1], [-5.61, 5.64, 31.2], [-3.09, 4.39, 31.16], [-4.99, 3.76, 29.37], [-3.78, 6.29, 29.23], [-3.17, 4.41, 29.15], [-5.73, 5.68, 27.56], [-3.42, 4.5, 27.27], [-6.87, 9.34, 45.17], [0.59, 5.62, 44.96], [-1.89, 6.86, 43.27], [1.2, 3.75, 43.23], [2.44, 6.24, 43.23], [0.59, 5.62, 41.26], [-1.91, 6.86, 41.27], [-0.04, 7.48, 39.34], [-1.29, 5.0, 39.34], [-1.9, 6.86, 39.31], [0.58, 5.62, 37.55], [-1.91, 6.86, 37.36], [0.58, 5.62, 35.08], [-1.9, 6.86, 34.88], [0.58, 5.62, 33.13], [2.44, 6.24, 33.1], [1.2, 3.76, 33.1], [-1.93, 6.86, 31.15], [0.54, 5.67, 31.08], [-1.32, 5.01, 29.12], [-0.04, 7.48, 28.98], [0.54, 5.6, 29.12], [-2.01, 6.86, 27.39], [0.49, 5.4, 27.05], [1.81, 8.1, 45.17], [-0.65, 9.35, 44.96], [-3.13, 10.59, 43.27], [-0.04, 7.48, 43.23], [1.2, 9.96, 43.23], [-0.65, 9.34, 41.26], [-3.15, 10.58, 41.27], [-1.28, 11.2, 39.34], [-2.53, 8.72, 39.34], [-3.14, 10.58, 39.31], [-0.66, 9.34, 37.55], [-3.15, 10.58, 37.36], [-0.66, 9.34, 35.08], [-3.14, 10.58, 34.88], [-0.66, 9.34, 33.13], [1.2, 9.96, 33.1], [-0.04, 7.48, 33.1], [-3.15, 10.58, 31.17], [-0.63, 9.29, 31.08], [-2.49, 8.75, 29.09], [-1.25, 11.2, 29.2], [-0.63, 9.35, 29.12], [-3.09, 10.66, 27.45], [-0.56, 9.55, 27.05], [-4.39, 14.3, 45.17], [3.07, 10.59, 44.96], [0.59, 11.83, 43.27], [3.68, 8.72, 43.23], [-0.04, 1.27, 43.23], [3.07, 10.58, 41.26], [0.57, 11.82, 41.27], [-2.53, 2.51, 39.34], [1.2, 9.96, 39.34], [0.58, 11.82, 39.31], [3.06, 10.58, 37.55], [0.58, 11.82, 37.36], [3.06, 10.58, 35.08], [0.58, 11.82, 34.88], [3.06, 10.58, 33.13], [-0.04, 1.27, 33.1], [3.68, 8.72, 33.1], [0.6, 11.83, 31.17], [3.0, 10.58, 31.17], [1.23, 9.95, 29.13], [-2.53, 2.52, 29.1], [3.08, 10.55, 29.16], [0.55, 11.95, 27.45], [3.32, 10.45, 27.29], [-5.63, 5.61, 45.17], [-8.09, 6.86, 44.96], [-0.65, 3.14, 43.27], [-7.49, 5.0, 43.23], [-6.25, 7.48, 43.23], [-8.1, 6.86, 41.26], [-0.67, 3.13, 41.27], [1.2, 3.75, 39.34], [-0.05, 1.27, 39.34], [-0.66, 3.14, 39.31], [-8.11, 6.86, 37.55], [-0.66, 3.13, 37.36], [-8.11, 6.86, 35.08], [-0.66, 3.14, 34.88], [-8.11, 6.86, 33.13], [-6.25, 7.48, 33.1], [-7.49, 5.0, 33.1], [-0.69, 3.14, 31.17], [-8.11, 6.91, 31.21], [-0.06, 1.27, 29.37], [1.16, 3.76, 29.2], [-8.14, 6.85, 29.25], [-0.64, 3.0, 27.45], [-8.22, 6.7, 27.39], [-3.15, 10.58, 45.17], [-5.61, 11.83, 44.96], [1.83, 8.11, 43.27], [-5.01, 9.96, 43.23], [-3.77, 12.44, 43.23], [-5.62, 11.82, 41.26], [1.82, 8.1, 41.27], [3.68, 8.72, 39.34], [2.44, 6.24, 39.34], [1.82, 8.1, 39.31], [-5.63, 11.82, 37.55], [1.82, 8.1, 37.36], [-5.63, 11.82, 35.08], [1.82, 8.1, 34.88], [-5.63, 11.82, 33.13], [-3.77, 12.44, 33.1], [-5.01, 9.96, 33.1], [1.84, 8.1, 31.15], [-5.67, 11.81, 31.18], [2.41, 6.21, 29.09], [3.69, 8.67, 29.25], [-5.62, 11.78, 29.17], [1.94, 8.1, 27.39], [-5.51, 11.72, 27.29]], "largest_force_eV_per_A": 0.007}, "run_times": ["structure search with the learned potential PET-MAD and D3 (252 atoms): 370 s on 16 vCPUs (AMD EPYC).", "r²SCAN+rVV10 potentials and edges of a bulk crystal in our DFT code, 2 runs (2 to 12 atoms): 9 s each on 16 vCPUs (AMD EPYC).", "HSE06 band edges of a bulk crystal in our DFT code, 2 runs (2 to 12 atoms): 9 to 14 s each on 16 vCPUs (AMD EPYC).", "r²SCAN+rVV10 relaxation of a slab in our DFT code, 3 runs (60 to 252 atoms): 54 to 2,539 s each on 16 vCPUs (AMD EPYC, Intel Xeon).", "r²SCAN+rVV10 single point of a slab in our DFT code, 3 runs (60 to 252 atoms): 41 to 585 s each on 16 vCPUs (AMD EPYC, Intel Xeon)."]}